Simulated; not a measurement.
{"series": "Wet etching by water, helped by HF, with 3 further water molecules: Si(SiH₃)–SiH₃, with H or F on the centre", "what_changes": "the number of F groups on the centre", "about": "These values are gathered from the members' own records, and the series may have further members that aren't given here. A pair of members is compared in the methods that have both. The methods disagree on it if two put it in opposite orders, each by more than any stated margin, and it's otherwise too close to tell if one is within that margin. Signs are counted likewise. A percentage is null where the mean size is within the margin. Agreement between methods doesn't show that they're right.", "quantities": [{"quantity": "the free-energy barrier at 25 °C, in kJ/mol, as the largest rise from the separate reactants, their complex or an intermediate", "methods_and_checks": ["Each cluster is a free molecule, whose name gives the bond that breaks after a dash, or as atoms 1 and 2 of its SMILES, and one step's rate isn't a film's etch rate. The functionals' values are def2-TZVPD single points by PySCF 2.15.1, in SMD water unless another continuum is named, on B3LYP-D4's structures, which a learned potential proposed, and with B3LYP-D4's vibrations. Any CCSD(T) is Psi4 1.11's DLPNO, with MP2's correction to the basis limit and ωB97M-V's solvation. The separate reactants are the cluster alone, and the etchant with its waters, each at 1 mol/L but for water, which is pure. Every method's barrier is along the path whose top is the lowest found by ωB97M-V, though it may start from a minimum beside that path, and every method's highest free energy is on that same path, which needn't be the lowest by the other methods. These calculations missed their check against measurements. ωB97M-V's barriers are 13 kJ/mol (17%) off on average for molecules in water, and order 49 of 53 clearly different pairs rightly, but its differences are about as far off as the measured ones are large. Against films' etch rates it's 27 kJ/mol (30%) off for Si, Ge and their compounds, and 44 (54%) too low for metals' oxides. It orders only 24 of 35 clear pairs of films rightly, and wrongly makes nitride faster than silica in dilute HF, and Ge slower than Si in H₂O₂.", "Water's own path also runs in such a bath, so a barrier above water's doesn't mean that this etchant slows the step."], "members": [{"member": "SiH₂(SiH₃)–SiH₃", "note": "Direct.", "ωB97M-V": 139.7, "PBE0-D3(BJ)": 142.7, "r²SCAN-D4": 137.7, "LC-ωPBE-D3(BJ)": 150.5, "CCSD(T)": 155.4, "ωB97M-V in C-PCM": 147.2}, {"member": "Si(SiH₃)F₂–SiH₃", "note": "Associative.", "ωB97M-V": 95.5, "PBE0-D3(BJ)": 95.4, "r²SCAN-D4": 89.5, "LC-ωPBE-D3(BJ)": 109.9, "CCSD(T)": 111.1, "ωB97M-V in C-PCM": 113.5}], "agreement": {"margin": 4.0, "all methods": {"on_each_member's_sign": {"agree": 2, "disagree": 0}, "on_each_pair's_order": {"agree": 1, "disagree": 0}}, "PBE0-D3(BJ) against ωB97M-V": {"on_each_member's_sign": {"agree": 2, "disagree": 0}, "on_each_pair's_order": {"agree": 1, "disagree": 0}, "mean_difference": 1.45, "mean_absolute_difference_as_percent_of_the_mean_size": 1.3, "mean_absolute_difference_in_changes_between_members_as_percent_of_their_mean_size": 7.0}, "r²SCAN-D4 against ωB97M-V": {"on_each_member's_sign": {"agree": 2, "disagree": 0}, "on_each_pair's_order": {"agree": 1, "disagree": 0}, "mean_difference": -4.0, "mean_absolute_difference_as_percent_of_the_mean_size": 3.4, "mean_absolute_difference_in_changes_between_members_as_percent_of_their_mean_size": 9.0}, "LC-ωPBE-D3(BJ) against ωB97M-V": {"on_each_member's_sign": {"agree": 2, "disagree": 0}, "on_each_pair's_order": {"agree": 1, "disagree": 0}, "mean_difference": 12.6, "mean_absolute_difference_as_percent_of_the_mean_size": 10.7, "mean_absolute_difference_in_changes_between_members_as_percent_of_their_mean_size": 8.1}, "CCSD(T) against ωB97M-V": {"on_each_member's_sign": {"agree": 2, "disagree": 0}, "on_each_pair's_order": {"agree": 1, "disagree": 0}, "mean_difference": 15.7, "mean_absolute_difference_as_percent_of_the_mean_size": 13.3, "mean_absolute_difference_in_changes_between_members_as_percent_of_their_mean_size": 0.2}, "ωB97M-V in C-PCM against ωB97M-V": {"on_each_member's_sign": {"agree": 2, "disagree": 0}, "on_each_pair's_order": {"agree": 1, "disagree": 0}, "mean_difference": 12.8, "mean_absolute_difference_as_percent_of_the_mean_size": 10.8, "mean_absolute_difference_in_changes_between_members_as_percent_of_their_mean_size": 23.8}}}, {"quantity": "the path's highest free energy above the separate reactants at 25 °C, in kJ/mol", "methods_and_checks": ["Each cluster is a free molecule, whose name gives the bond that breaks after a dash, or as atoms 1 and 2 of its SMILES, and one step's rate isn't a film's etch rate. The functionals' values are def2-TZVPD single points by PySCF 2.15.1, in SMD water unless another continuum is named, on B3LYP-D4's structures, which a learned potential proposed, and with B3LYP-D4's vibrations. Any CCSD(T) is Psi4 1.11's DLPNO, with MP2's correction to the basis limit and ωB97M-V's solvation. The separate reactants are the cluster alone, and the etchant with its waters, each at 1 mol/L but for water, which is pure. Every method's barrier is along the path whose top is the lowest found by ωB97M-V, though it may start from a minimum beside that path, and every method's highest free energy is on that same path, which needn't be the lowest by the other methods. These calculations missed their check against measurements. ωB97M-V's barriers are 13 kJ/mol (17%) off on average for molecules in water, and order 49 of 53 clearly different pairs rightly, but its differences are about as far off as the measured ones are large. Against films' etch rates it's 27 kJ/mol (30%) off for Si, Ge and their compounds, and 44 (54%) too low for metals' oxides. It orders only 24 of 35 clear pairs of films rightly, and wrongly makes nitride faster than silica in dilute HF, and Ge slower than Si in H₂O₂.", "Water's own path also runs in such a bath, so a barrier above water's doesn't mean that this etchant slows the step."], "members": [{"member": "SiH₂(SiH₃)–SiH₃", "ωB97M-V": 139.7, "PBE0-D3(BJ)": 142.7, "r²SCAN-D4": 137.7, "LC-ωPBE-D3(BJ)": 150.5, "CCSD(T)": 155.4, "ωB97M-V in C-PCM": 147.2}, {"member": "Si(SiH₃)F₂–SiH₃", "ωB97M-V": 95.5, "PBE0-D3(BJ)": 95.4, "r²SCAN-D4": 89.5, "LC-ωPBE-D3(BJ)": 109.9, "CCSD(T)": 111.1, "ωB97M-V in C-PCM": 113.5}], "agreement": {"margin": 4.0, "all methods": {"on_each_member's_sign": {"agree": 2, "disagree": 0}, "on_each_pair's_order": {"agree": 1, "disagree": 0}}, "PBE0-D3(BJ) against ωB97M-V": {"on_each_member's_sign": {"agree": 2, "disagree": 0}, "on_each_pair's_order": {"agree": 1, "disagree": 0}, "mean_difference": 1.45, "mean_absolute_difference_as_percent_of_the_mean_size": 1.3, "mean_absolute_difference_in_changes_between_members_as_percent_of_their_mean_size": 7.0}, "r²SCAN-D4 against ωB97M-V": {"on_each_member's_sign": {"agree": 2, "disagree": 0}, "on_each_pair's_order": {"agree": 1, "disagree": 0}, "mean_difference": -4.0, "mean_absolute_difference_as_percent_of_the_mean_size": 3.4, "mean_absolute_difference_in_changes_between_members_as_percent_of_their_mean_size": 9.0}, "LC-ωPBE-D3(BJ) against ωB97M-V": {"on_each_member's_sign": {"agree": 2, "disagree": 0}, "on_each_pair's_order": {"agree": 1, "disagree": 0}, "mean_difference": 12.6, "mean_absolute_difference_as_percent_of_the_mean_size": 10.7, "mean_absolute_difference_in_changes_between_members_as_percent_of_their_mean_size": 8.1}, "CCSD(T) against ωB97M-V": {"on_each_member's_sign": {"agree": 2, "disagree": 0}, "on_each_pair's_order": {"agree": 1, "disagree": 0}, "mean_difference": 15.7, "mean_absolute_difference_as_percent_of_the_mean_size": 13.3, "mean_absolute_difference_in_changes_between_members_as_percent_of_their_mean_size": 0.2}, "ωB97M-V in C-PCM against ωB97M-V": {"on_each_member's_sign": {"agree": 2, "disagree": 0}, "on_each_pair's_order": {"agree": 1, "disagree": 0}, "mean_difference": 12.8, "mean_absolute_difference_as_percent_of_the_mean_size": 10.8, "mean_absolute_difference_in_changes_between_members_as_percent_of_their_mean_size": 23.8}}}]}